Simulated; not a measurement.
{"material": "amorphous Ge₃₀As₁₀Se₆₀", "family": "chalcogenide glasses", "design": {"Ge": 30, "As": 10, "Sb": 0, "Si": 0, "Ga": 0, "chalcogens": {"Se": 100}}, "nominal_atomic_percent": {"Ge": 30, "As": 10, "Se": 60.0}, "method": "One small cell of this glass, which a learned potential quenched from the melt. r²SCAN-D3 in the DFT code relaxed the atoms without spin, in a cell whose volume the potential had set, and HSE06 was run on the result. A gap lies between a cell's highest filled and lowest empty levels at Γ. The gap without tail states leaves about four orbitals per hundred atoms out of each band. The formation energy is from the elements' crystals, with no correction. The quench is many orders of magnitude faster than any real melt's, and the glass has no hydrogen or pores, so a deposited film may be denser or lighter. This composition may crystallise or unmix when it is really melted. In tests r²SCAN-D3 lowered the potential's resting cells by 20 to 75 meV/atom, so the potential's structures are approximate.", "check_against_measurements": "None of these values has been checked against measurements.", "atoms_in_the_cell": {"As": 8, "Ge": 24, "Se": 48}, "shows_crystalline_order": false, "formation_energy_ev_per_atom": -0.154, "r2scan_gap_ev": 1.34, "r2scan_gap_without_tail_states_ev": 1.853, "hse06_gap_ev": 1.776, "hse06_gap_without_tail_states_ev": 2.379, "relaxation": {"converged": true, "steps": 18, "energy_change_ev": -3.09, "largest_force_left_ev_per_angstrom": 0.053}, "structure_from_the_learned_potential": {"cubic_cell_side_angstrom": 13.438, "positions_angstrom": {"As": [[11.001, 3.76, 4.235], [12.909, 7.803, 7.162], [5.224, 9.824, 9.602], [9.703, 7.19, 5.005], [1.519, 8.298, 1.21], [3.611, 0.147, 6.741], [5.408, 9.91, 3.907], [6.037, 2.817, 0.233]], "Ge": [[5.87, 13.301, 8.991], [1.372, 11.333, 2.392], [8.634, 9.952, 2.2], [4.46, 13.097, 1.369], [13.254, 12.844, 10.906], [8.275, 5.396, 12.409], [1.015, 4.014, 1.302], [9.614, 6.975, 1.121], [8.856, 5.891, 7.154], [10.533, 11.145, 10.112], [11.183, 10.764, 0.298], [6.112, 3.24, 8.184], [10.163, 12.789, 7.144], [0.162, 13.109, 6.529], [9.553, 2.699, 5.991], [11.216, 7.628, 10.718], [12.977, 5.259, 12.023], [2.657, 6.334, 7.909], [3.726, 5.512, 1.207], [5.922, 6.604, 9.553], [12.822, 1.055, 3.043], [4.437, 11.599, 12.134], [4.866, 7.24, 6.07], [11.103, 0.926, 8.734]], "Se": [[10.508, 5.368, 11.085], [13.39, 7.678, 11.588], [1.367, 10.505, 0.16], [1.74, 9.227, 3.449], [2.564, 4.345, 12.928], [7.48, 8.237, 1.098], [6.822, 7.612, 7.455], [3.808, 7.804, 0.6], [2.265, 5.061, 3.031], [7.57, 1.451, 9.12], [0.854, 1.641, 1.264], [3.093, 8.506, 7.005], [10.815, 7.978, 8.358], [9.056, 11.858, 0.892], [5.928, 4.759, 1.699], [12.572, 12.115, 2.789], [3.657, 5.973, 10.022], [10.874, 8.983, 2.219], [7.364, 4.783, 9.881], [0.373, 5.728, 8.046], [6.29, 8.301, 11.133], [12.438, 5.198, 0.988], [11.868, 11.555, 6.086], [10.691, 2.042, 2.603], [7.675, 10.521, 4.315], [8.912, 11.177, 8.354], [2.078, 11.718, 6.649], [0.088, 0.859, 8.706], [12.832, 10.758, 9.701], [3.642, 0.652, 9.138], [9.273, 5.448, 3.35], [8.364, 3.045, 13.12], [10.65, 0.006, 11.012], [2.972, 12.918, 3.214], [12.057, 6.831, 5.112], [0.16, 1.671, 5.212], [3.489, 0.242, 12.694], [9.84, 9.398, 11.697], [3.935, 5.066, 6.348], [3.14, 10.204, 10.747], [5.65, 12.262, 6.871], [5.217, 10.885, 0.852], [6.471, 11.771, 10.796], [7.466, 3.972, 6.033], [10.601, 3.162, 8.084], [6.25, 1.11, 1.96], [5.525, 7.534, 3.832], [8.848, 0.481, 5.527]]}}, "structure_relaxed_by_dft": {"cubic_cell_side_angstrom": 13.438, "positions_angstrom": {"As": [[10.81, 3.572, 3.97], [12.888, 7.754, 6.948], [5.219, 9.953, 9.669], [9.463, 6.77, 5.154], [1.45, 8.398, 1.232], [3.523, 0.368, 7.114], [6.128, 10.35, 4.16], [6.116, 2.796, 0.254]], "Ge": [[5.799, 13.299, 9.362], [1.751, 11.376, 2.66], [9.071, 9.777, 2.071], [4.851, 13.043, 1.728], [0.001, 12.707, 10.684], [8.358, 5.456, 12.332], [0.817, 3.891, 1.06], [9.629, 6.699, 1.039], [9.053, 5.48, 7.469], [10.652, 11.012, 9.946], [11.343, 10.627, 13.202], [5.965, 3.114, 8.305], [10.016, 13.312, 7.476], [0.009, 0.143, 6.686], [9.219, 2.76, 5.711], [11.245, 7.498, 10.489], [12.904, 4.851, 11.558], [2.534, 6.356, 7.571], [3.48, 5.492, 0.956], [5.632, 6.622, 9.602], [13.013, 0.992, 3.095], [4.2, 10.92, 12.61], [4.843, 7.457, 6.005], [10.711, 1.68, 9.206]], "Se": [[10.388, 5.266, 10.763], [13.374, 7.359, 11.336], [1.714, 10.701, 0.34], [1.82, 9.174, 3.515], [2.41, 4.162, 12.72], [7.632, 8.13, 1.203], [6.624, 7.546, 7.604], [3.631, 7.786, 0.422], [1.91, 5.187, 2.739], [7.496, 1.462, 9.403], [1.034, 1.557, 1.327], [2.956, 8.616, 6.917], [10.825, 7.934, 8.164], [9.349, 11.665, 0.731], [5.754, 4.939, 1.358], [12.948, 12.055, 3.047], [3.321, 6.067, 9.758], [11.13, 8.553, 1.76], [6.682, 4.614, 10.219], [0.323, 5.561, 7.54], [6.103, 8.251, 11.225], [12.132, 4.669, 0.486], [11.666, 12.224, 6.115], [10.739, 1.565, 2.651], [8.522, 10.419, 4.306], [8.97, 11.311, 8.322], [1.838, 12.099, 6.954], [13.221, 1.216, 8.835], [12.888, 10.657, 9.382], [3.64, 0.878, 9.518], [9.174, 5.281, 3.243], [8.478, 3.213, 13.403], [10.964, 12.859, 11.41], [3.257, 13.009, 3.521], [11.776, 7.476, 4.858], [0.412, 1.929, 5.139], [3.834, 13.37, 13.08], [9.821, 9.236, 11.43], [3.912, 5.271, 5.958], [3.041, 10.481, 10.472], [5.376, 12.27, 7.241], [5.752, 10.796, 1.783], [6.432, 11.644, 10.958], [7.277, 4.067, 6.177], [10.828, 3.413, 7.35], [6.429, 1.328, 2.193], [5.735, 7.955, 3.894], [8.485, 0.546, 5.755]]}}, "run_times": ["a learned potential's quench at 0.5 K/ps in LAMMPS, 4 melts to a run, 4 runs (400 atoms): 6,588 to 7,970 s each on 4 vCPUs (AMD EPYC).", "a learned potential's quench of 6 small cells in LAMMPS (80 atoms): 235 s on 4 vCPUs (AMD EPYC).", "r²SCAN-D3 relaxation, 6 runs (80 atoms): 114 to 341 s each on 16 vCPUs (AMD EPYC).", "r²SCAN-D3 single point, 6 runs (80 atoms): 14 to 31 s each on 16 vCPUs (AMD EPYC, Intel Xeon).", "HSE06 single point, 6 runs (80 atoms): 30 to 87 s each on 16 vCPUs (AMD EPYC, Intel Xeon)."]}